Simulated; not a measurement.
{"reaction": "WO2Cl2 + CH3CH(CH3)OH → WO2(CH3CH(CH3)O)Cl + HCl", "what": "Protolysis in the gas: the CH3CH(CH3)O of CH3CH(CH3)OH takes the place of Cl on W, and that leaves with its H.", "abbreviations": {"CH3CH(CH3)O": "isopropoxide"}, "about": "One reaction of two uncharged molecules in the gas. The first is a precursor for atomic layer or chemical vapour deposition, a fragment of one or the product of its earlier exchanges, and the other a co-reactant, etchant, by-product or radical that it may meet. Such reactions run where doses overlap, and are only analogues of those on a surface. The reaction was listed by rule, so the same pair may react faster in another way, and its molecules may never have been made. Each is taken as a monomer, though some, such as BH3 and many of Al's, dimerise. Formulas show which atoms are joined, and no multiple bonds.", "method": {"program": "PySCF 2.15.1, in Gaussian basis sets with density fitting. Elements beyond Kr have scalar-relativistic core potentials, and lighter ones no relativity.", "search": "The learned potential OrbMol-v2 searched each molecule's shapes, conformers and spins. It sought the path from random guesses with the bonds half made, and by drawing the free molecules together, and followed each saddle down on both sides. Isomers of one complex are taken to interconvert freely.", "structures": "The lowest few forms of each molecule and the lowest path's saddles were relaxed in ωB97X-D3(BJ), in def2-TZVP with def2-SVP on C and H. So were that path's intermediates, and the reactants' complex and the deepest one where the potential binds them by over 34 kJ/mol, in one whole spin. That functional also gave the harmonic vibrations (by finite differences), the dipoles, the Mayer bond orders and the Hirshfeld charges, whose free atoms are spherical, spin-restricted Hartree–Fock ones.", "energies": "Single points on those structures in def2-TZVPD, with no counterpoise correction. ωB97M-V is the main method, and each molecule has the spin that is lowest in it. Open shells are unrestricted, and so is a singlet saddle, pair's complex or molecule with a partly filled d shell, where ωB97X-D3(BJ) finds that lower. Those states were tested for stability only in that functional, from which the others start. The d⁰ molecules of Cr, Ru and Os were tested too, unless a doubt says otherwise, but are taken as open shells only where all four functionals prefer that by 8 kJ/mol or more, since exact exchange favours it. Other singlet molecules are restricted and untested. r²SCAN has no exact exchange, and usually puts barriers too low. Spin–orbit coupling is left out, but for the levels of free O, OH and halogen atoms, which are from separate first-order PBE0 runs in our DFT code.", "CCSD(T)": "On restricted Hartree–Fock orbitals with a frozen core, in def2-TZVPP, plus MP2's change on going to def2-QZVPP. It isn't extrapolated to a complete basis. Transition metals' outer s and p shells, and the d shells of Ga to Br and In to I, are correlated in these valence bases with no counterpoise correction, which overbinds their saddles and complexes (by up to 26 kJ/mol, or 39%, in a few tests in MP2).", "thermal_terms": "Ideal gases at 1 bar, of rigid rotors with unscaled harmonic vibrations, each in one conformer. The entropy of modes under about 100 cm⁻¹ is damped by Grimme's formula. All the methods share these terms.", "rates": "Transition-state theory from the free reactants over each saddle, with Eckart's tunnelling. That is in series with their meeting, as hard spheres 5 Å across, and with the products' parting, by detailed balance with such a meeting (or for a single product, with its falling apart at kT/h). They're forward rates, in the limit of high pressure, with any complex in a steady state. An error of 10 kJ/mol changes one eightfold at 300 °C. The shared entropies' error can be tenfold too, and isn't in the spread."}, "known_errors": ["Against measurements on small molecules, ωB97M-V missed three of our five marks. Its reaction enthalpies are off by 7 kJ/mol on average (8%) in 27 cases with no transition metal, which passed, and by 20 (24%) in 14 with one, which missed. Its 16 rates of abstraction are off threefold on average, which passed. Its 12 other rates are off twentyfold, and their changes between like cases by 106%, which missed. The worst are its only two of transition metals: Ti(NMe2)4 with NH3 is ten million times too slow, for no known reason, and Fe(CO)4 with H2, which changes spin, 20,000 times too fast. Its 20 activation energies are off by 7 kJ/mol (42%), which missed. In that order CCSD(T), which lacks that Ti case, is off by 6%, 16%, elevenfold, eightfold and 21%. Four more cases have no calculated rate. Nearly all the rates are of silanes and germanes, and none is of Mo, W, Ru, Rh or Ir, nor of an exchange between centres, a silylation, an addition to an oxo or a transfer of O.", "In 47 random cases with a rate, most of them small, a separate search from other random starts gave one over ten times higher in 1 (2%), by 300,000 times, and over ten times lower in 2.", "DFT refines only the potential's lowest saddle for a stage, unless that fails. "], "molecules": {"WO2Cl2": {"spin": "singlet", "reacting_bonds": ["W–Cl 2.25 Å, order 1.09"], "charges_e": ["W +0.78"], "dipole_D": 1.84, "symmetry_number": 2}, "CH3CH(CH3)OH": {"spin": "singlet", "reacting_bonds": ["H–O 0.96 Å, order 0.98"], "dipole_D": 1.7, "symmetry_number": 1}, "WO2(CH3CH(CH3)O)Cl": {"spin": "singlet", "reacting_bonds": ["W–O 1.85 Å, order 1.11"], "charges_e": ["W +0.82"], "dipole_D": 4.5, "symmetry_number": 1}, "HCl": {"spin": "singlet", "reacting_bonds": ["H–Cl 1.28 Å, order 0.99"], "dipole_D": 1.26, "symmetry_number": 1}}, "reaction_enthalpy_at_298_K_kJ_mol": {"ωB97M-V": -12.0, "PW6B95-D3(BJ)": -9.3, "PBE0-D3(BJ)": -7.4, "r²SCAN-D4": -10.1, "CCSD(T)": -13.1, "range": "5.7 kJ/mol, 55% of their mean size", "signs": "agree"}, "of_which_zero_point_kJ_mol": -10.3, "reaction_entropy_at_298_K_J_mol_K": -26.8, "ωB97M-V_reaction_free_energy_at_1_bar_kJ_mol": {"100 °C": -1.3, "200 °C": 2.3, "300 °C": 5.8, "400 °C": 9.4}, "paths": [{"whole_spin": "singlet", "tries": 176, "path": "The lowest found. A lower one may exist.", "stages": [{"saddle_between": "the reactants' complex and the products' complex, by descents on the potential, whose saddle is like this one", "imaginary_mode_cm-1": "670i", "enthalpy_over_the_free_reactants_at_298_K_kJ_mol": {"ωB97M-V": 9.1, "PW6B95-D3(BJ)": 12.7, "PBE0-D3(BJ)": 5.2, "r²SCAN-D4": -1.7, "CCSD(T)": 5.2, "range": "14.4 kJ/mol, of values near zero", "signs": "too near zero to tell"}, "of_which_zero_point_kJ_mol": -10.0, "entropy_at_298_K_J_mol_K": -179.3, "parting": ["W–Cl 2.76 Å, order 0.38", "H–O 1.32 Å, order 0.28"], "forming": ["W–O 1.97 Å, order 0.77", "H–Cl 1.46 Å, order 0.64"], "charge_on_the_first_reactants_atoms_e": -0.14, "structure_Å": "W 0.00 0.00 0.00; Cl -1.01 -1.22 2.25; Cl -2.18 0.17 -0.61; O 0.73 1.22 -0.92; O 0.66 -1.44 -0.59; C 2.24 1.59 3.34; H 2.15 0.75 4.04; H 3.20 2.10 3.51; H 1.43 2.31 3.54; C 2.17 1.10 1.90; H 2.23 1.94 1.20; C 3.23 0.06 1.56; H 3.14 -0.27 0.52; H 3.14 -0.82 2.22; H 4.23 0.49 1.70; O 0.85 0.52 1.70; H 0.13 -0.34 2.40"}], "lowest_complexes_found": [{"what": "the reactants' complex", "enthalpy_over_the_free_reactants_at_298_K_kJ_mol": {"ωB97M-V": -60.3, "PW6B95-D3(BJ)": -56.1, "PBE0-D3(BJ)": -55.0, "r²SCAN-D4": -57.9, "range": "5.3 kJ/mol, 9% of their mean size", "signs": "agree"}, "entropy_at_298_K_J_mol_K": -177.0, "parting": ["W–Cl 2.35 Å, order 0.88", "H–O 0.97 Å, order 0.92"], "forming": ["W–O 2.23 Å, order 0.36", "H–Cl 2.41 Å, order 0.04"], "charge_on_the_first_reactants_atoms_e": -0.27}]}], "rates": {"°C": [100, 200, 300, 400], "log10_rate_constant_cm3_per_molecule_and_s": {"ωB97M-V": [-17.0, -16.8, -16.5, -16.3], "PW6B95-D3(BJ)": [-17.5, -17.1, -16.9, -16.6], "PBE0-D3(BJ)": [-16.5, -16.3, -16.2, -16.0], "r²SCAN-D4": [-15.7, -15.6, -15.6, -15.6], "CCSD(T)": [-16.5, -16.3, -16.2, -16.0], "range": [1.8, 1.5, 1.3, 1.0]}, "ωB97M-V_log10_chance_per_collision": [-7.5, -7.3, -7.1, -7.0], "ωB97M-V_limited_at_300_°C_by": "a saddle", "ωB97M-V_tunnelling_factor_at_the_highest_saddle": [1.4, 1.2, 1.2, 1.1]}, "run_times": ["search over shapes, conformers and spins, with the learned potential OrbMol-v2, 4 runs (2 to 15 atoms): 10 to 71 s each on 4 vCPUs (AMD EPYC, Intel Xeon).", "ωB97X-D3(BJ) relaxations and vibrations, and single points in four functionals, in PySCF, 2 runs (5 to 15 atoms): 180 to 1,674 s each on 8 vCPUs (AMD EPYC, Intel Xeon).", "ωB97X-D3(BJ) relaxations and vibrations, and single points in four functionals, in PySCF, 2 runs (2 to 12 atoms): 8 to 201 s each on 4 vCPUs (AMD EPYC).", "search for a reaction's path, with the learned potential OrbMol-v2, 2 runs (17 atoms): 577 to 598 s each on 16 vCPUs (AMD EPYC).", "ωB97X-D3(BJ) saddle search and vibrations, and single points in four functionals, in PySCF (17 atoms): 1,550 s on 8 vCPUs (AMD EPYC).", "ωB97X-D3(BJ) relaxation of a complex, its vibrations, and single points in four functionals, in PySCF (17 atoms): 2,033 s on 8 vCPUs (AMD EPYC).", "CCSD(T) in a triple-zeta basis, and MP2 in that and a quadruple-zeta one, in PySCF, 2 runs (15 to 17 atoms): 3,029 to 5,319 s each on 32 vCPUs (AMD EPYC).", "CCSD(T) in a triple-zeta basis, and MP2 in that and a quadruple-zeta one, in PySCF, 2 runs (5 to 12 atoms): 248 to 253 s each on 8 vCPUs (AMD EPYC, Intel Xeon).", "CCSD(T) in a triple-zeta basis, and MP2 in that and a quadruple-zeta one, in PySCF (2 atoms): 4 s on 4 vCPUs (AMD EPYC)."]}